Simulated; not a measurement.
{"formula": "CaLaIr", "space_group": "Pnma", "property": "orbital make-up of the electronic states", "method": {"name": "r²SCAN, with Löwdin's projections of the states", "program": "our DFT code", "known_error": "In our tests on 61 crystals, our DFT code and VASP agreed within 0.05 eV on a centre and 1 point on a share nine times in ten, but another choice of orbitals often changes a share by 10 to 60% of itself, and typically moves a centre by 0.1 eV, or by 0.3 for an early metal's d and 0.7 for a metal's p."}, "notes": ["Our DFT code projects the states on free atoms' orbitals, made orthogonal by Löwdin's method, and our own script averages over energy, so counts and shares are approximate.", "A shell's centre is the mean energy of the middle 80% of its filled states, over all its element's atoms, and its marks are the means around their 10% and 90% points. Its count includes its share of the bonds, so a formally empty shell has one too.", "Energies are from the Fermi level, and states are counted down to −12 eV, or −17 for La 5d. A shell may have gaps between its marks, so its centre is a mean and needn't be a level. Weight in a distant band can pull a mark far out, and the centre too.", "Densities of states are of both spins, and are converged to about 5%, except beside narrow peaks and in dips. Those at the Fermi level are averaged over about 0.1 eV, so beside a steep edge they take in its tail.", "The rest of the states lies in shells that aren't named, such as most elements' outer s, or in no orbital, as between the atoms. Most metals' empty p shells aren't projected on, so their neighbours' counts and shares take in part of that weight.", "The empty d shell of Ca is projected on for the shares, and not for the counts.", "The d shells of Ca and La are wide enough to take in part of the neighbours' states, so their weight in the filled states and at the Fermi level can be too high.", "The f shell of La is empty in the free atom, so its count is mixed in from other states, and its weight in the filled states and at the Fermi level depends much on the projection.", "These states are calculated without spin–orbit coupling, which would split Ir 5d."], "values": {"filled_shells": {"La 5d": {"electrons_per_atom": 2.6, "centre_eV": -2.27, "lower_mark_eV": -3.5, "upper_mark_eV": -0.4}, "La 4f": {"electrons_per_atom": 0.2, "centre_eV": -2.15, "lower_mark_eV": -3.0, "upper_mark_eV": -0.7}, "Ir 5d": {"electrons_per_atom": 8.2, "centre_eV": -2.36, "lower_mark_eV": -3.1, "upper_mark_eV": -1.8}}, "states_at_the_fermi_level_per_eV_per_atom": 0.35, "mean_states_per_eV_per_atom_in_ranges_from_the_fermi_level": {"−1.5 to 0 eV": 0.44, "−0.3 to 0 eV": 0.34, "0 to 0.3 eV": 0.67, "0 to 1.5 eV": 0.83}, "shares_at_the_fermi_level_percent": {"La 5d": 45, "Ca 3d": 15, "Ir 5d": 14, "La 4f": 2, "the rest": 23}, "states_at_the_fermi_level_per_eV_per_atom_of_its_element": {"Ca 3d": 0.16, "La 5d": 0.47, "La 4f": 0.026, "Ir 5d": 0.15}}, "structure": {"cell": {"a": 8.145, "b": 4.486, "c": 8.797}, "sites": [["Ca", "4c", 0.0179, 0.25, 0.1647], ["La", "4c", 0.1606, 0.25, 0.573], ["Ir", "4c", 0.2754, 0.25, 0.8928]], "relaxed_in": "r²SCAN", "starting_structure": "a guess, made by putting other elements into another crystal's structure, and relaxing or resizing it with learned potentials"}, "ground_state": {"method": "r²SCAN", "program": "our DFT code", "energy_above_hull_meV_per_atom": 16, "magnetic_order": "none"}, "notes_on_the_results": {"notes": ["Within 1.5 eV of the Fermi level the density of states, per eV and atom and averaged over about 0.1 eV, is highest (1.06) at +1.30 eV. Unaveraged, it is under 0.002, as in a gap or a very light band, from about −1.68 to −1.43 eV."]}, "run_times": {"this_property": ["Our DFT code, r²SCAN single point with density of states, 2 runs (12 atoms, 160 k-points, 960-point k-mesh for the density of states): 44 to 52 s each on 16 vCPUs (AMD EPYC).", "Of these, the runs added for the analysis of the shells (methods run: r²SCAN) used 12 vCPU-minutes.", "Of these, the runs added for the analysis of the Fermi level (methods run: r²SCAN) used 14 vCPU-minutes.", "A calculation may also rest on runs that weren't added for it."]}}